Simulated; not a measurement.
{"formula": "Mn3Si5", "space_group": "P-4n2", "property": "Bader charges", "method": {"name": "r²SCAN, with Bader's analysis of the density", "program": "our DFT code", "known_error": "In our tests on over 100 crystals, our DFT code's and VASP's mean charges of an element differed by 0.01 e in the median, and by about 0.3 e at most, in perchlorates, where our DFT code's match a calculation with all the electrons."}, "notes": ["Sites are numbered by element in the order of the structure's list, and are given only where an element's atoms differ by 0.05 e or more.", "A Bader charge is not an oxidation state: in a salt it's usually smaller, and in an alloy it also counts how the atoms share the space.", "Our own script averages the atoms' charges, and gives any maximum of the density on a bond between two like atoms of a non-metal or metalloid to those atoms.", "Electrons between the atoms, as in an electride, count as an atom's unless the density has a maximum there.", "The remaining notes are on the crystal's structure and ground state.", "r²SCAN can give a metal moments that are too large, or that the real one lacks, and can choose the wrong order."], "values": {"mean_charges_e": {"Mn": -0.13, "Si": 0.08}, "charges_of_unlike_sites_e": {"Mn1": -0.14, "Mn2": 0.07, "Mn3": -0.17, "Mn4": -0.17, "Si1": 0.06, "Si2": 0.11, "Si3": 0.04}, "mean_basin_volumes_Å3": {"Mn": 11.0, "Si": 12.4}}, "structure": {"cell": {"a": 5.429, "c": 12.887}, "sites": [["Mn", "2a", 0, 0, 0], ["Mn", "2c", 0, 0.5, 0.25], ["Mn", "4e", 0, 0, 0.3232], ["Mn", "4h", 0, 0.5, 0.5862], ["Si", "4f", 0.3367, 0.1633, 0.25], ["Si", "8i", 0.1512, 0.2772, 0.4443], ["Si", "8i", 0.1581, 0.8174, 0.1542]], "relaxed_in": "r²SCAN", "starting_structure": "a guess, made by putting other elements into another crystal's structure, and relaxing or resizing it with learned potentials"}, "ground_state": {"method": "r²SCAN", "program": "our DFT code", "energy_above_hull_meV_per_atom": 54, "magnetic_order": "ferrimagnetic"}, "run_times": {"this_property": ["Our DFT code, r²SCAN single point with Bader charges (32 atoms, 256 k-points, spin-polarised): 4.8 min on 16 vCPUs (AMD EPYC)."]}}